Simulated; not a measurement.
{"property": "segregation of a dopant, solute or vacancy to a planar fault", "host": "Ru", "host_structure": "hcp", "fault": "top of the slip by 1/3[-1 2 -1 0] on (1 0 -1 0)", "guest": "Ga on a site of Ru", "series": ["Guests on sites of Ru at the top of the slip by 1/3[-1 2 -1 0] on (1 0 -1 0) in hcp Ru"], "definition": "A segregation energy is that of the cell with the guest at a site, less that with it at the reference, 10.2 Å from the fault's middle. A negative one means that the fault binds the guest. The crystal has slipped by 0.40 of the vector, where its energy is highest, so a negative one lowers the barrier to slip.", "method": "r²SCAN, with plane waves and PAW, in a fixed periodic cell of 144 sites, in which the faults lie 21 Å apart and the guest 10.1 Å from its images. The learned potential PET-MAD, which knows no charge, relaxed 15 starts, with the guest or its neighbours pushed off each site. r²SCAN relaxed every atom, from each ideal site, keeping each start's symmetry, with each atomic plane's centre held sideways. The plane waves faded out smoothly about a cutoff of 450 eV, with Gaussian smearing of 0.2 eV, and energies are taken to zero width. It was relaxed on 4×4×1 k-points, and its energy is on 6×6×2. The DFT code's search for lower electronic states ran on each final structure, on the coarser mesh, and included magnetic ones. PBEsol and RPBE repeated the main sites as single points on r²SCAN's structures, at 360 and 360 eV. The structures were scaled by 0.996 for PBEsol and 1.011 for RPBE, which brings the pure host to that functional's own volume. There is no spin–orbit coupling, and no vibration or temperature. Neighbours are listed out to 3.22 Å, or to 1.22 times the nearest one's distance if that is more.", "known_errors": "These segregation energies haven't been checked against measurements. Wider or longer cells, or denser k-meshes, moved the energies of ten substitutional solutes in nonmagnetic elemental metals by 0.005 eV (5%) on average, and at most by 0.02. Larger cells weren't tried in compounds. A search with three times the starts and no symmetry changed one of 13 cases drawn at random, none of them an interstitial, by over 0.01 eV. That was Ni in TiN, by 0.06, which can leave its site in several directions. A metal's expansion is an estimate, corrected by the finer mesh's stress and a guessed stiffness, and can differ by 0.05 Å from its relaxed structure's.", "segregation_energy_on_the_site_nearest_the_fault's_middle_eV": {"r2SCAN": -0.386, "PBEsol": -0.402, "RPBE": -0.377}, "agreement": "The methods agree on the sign. They span 0.025, or 6% of their mean size.", "lowest_site_near_the_fault": {"height_ang": -1.73, "segregation_energy_eV": {"r2SCAN": -0.627, "PBEsol": -0.636, "RPBE": -0.582}}, "sites": [{"height_ang": -0.83, "segregation_energy_eV": {"r2SCAN": -0.386, "PBEsol": -0.402, "RPBE": -0.377}, "r2SCAN": {"without_the_guest": {"neighbours_ang": "1 Ru at 2.570, 4 Ru at 2.678, 2 Ru at 2.704, 2 Ru at 2.724, 2 Ru at 2.911, 2 Ru at 3.152", "bader_charge_e": 0.0}, "neighbours_ang": "1 Ru at 2.546, 2 Ru at 2.691, 2 Ru at 2.699, 1 Ru at 2.708, 1 Ru at 2.728, 1 Ru at 2.742, 1 Ru at 2.755, 2 Ru at 2.936, 2 Ru at 3.193", "move_off_the_site_ang": 0.01, "bader_charge_e": 0.42, "segregation_on_the_coarser_mesh_eV": -0.388}}, {"height_ang": -1.73, "segregation_energy_eV": {"r2SCAN": -0.627, "PBEsol": -0.636, "RPBE": -0.582}, "r2SCAN": {"without_the_guest": {"neighbours_ang": "1 Ru at 2.570, 2 Ru at 2.589, 2 Ru at 2.639, 4 Ru at 2.678, 2 Ru at 2.704", "bader_charge_e": 0.0}, "neighbours_ang": "1 Ru at 2.548, 2 Ru at 2.629, 1 Ru at 2.688, 4 Ru at 2.705, 1 Ru at 2.709, 2 Ru at 2.743", "move_off_the_site_ang": 0.03, "bader_charge_e": 0.39, "segregation_on_the_coarser_mesh_eV": -0.641}}, {"height_ang": -3.2, "segregation_energy_eV": {"r2SCAN": -0.075}, "r2SCAN": {"without_the_guest": {"neighbours_ang": "2 Ru at 2.589, 4 Ru at 2.647, 2 Ru at 2.704, 4 Ru at 2.725", "bader_charge_e": 0.01}, "neighbours_ang": "2 Ru at 2.642, 4 Ru at 2.659, 2 Ru at 2.711, 1 Ru at 2.733, 1 Ru at 2.740, 1 Ru at 2.753, 1 Ru at 2.758", "move_off_the_site_ang": 0.05, "bader_charge_e": 0.45, "segregation_on_the_coarser_mesh_eV": -0.116}}, {"height_ang": -8.68, "segregation_energy_eV": {"r2SCAN": 0.001}, "r2SCAN": {"without_the_guest": {"neighbours_ang": "6 Ru at 2.642, 2 Ru at 2.696, 4 Ru at 2.704", "bader_charge_e": 0.0}, "neighbours_ang": "6 Ru at 2.669, 3 Ru at 2.722, 1 Ru at 2.725, 2 Ru at 2.731", "move_off_the_site_ang": 0.0, "bader_charge_e": 0.44, "segregation_on_the_coarser_mesh_eV": -0.004}}, {"height_ang": 10.25, "role": "the reference", "stands_at_eV": 0.0, "r2SCAN": {"without_the_guest": {"neighbours_ang": "6 Ru at 2.642, 6 Ru at 2.705", "bader_charge_e": 0.0}, "neighbours_ang": "6 Ru at 2.667, 2 Ru at 2.726, 4 Ru at 2.733", "move_off_the_site_ang": 0.01, "bader_charge_e": 0.43}}], "relaxation_volume_at_the_reference_from_the_cell's_pressure_r2SCAN_ang3": 0.9, "clean_fault_r2SCAN": {"energy_mJ_per_m2": 1213, "expansion_along_the_normal_ang": 0.19, "volume_for_each_site_ang3": 13.62}, "perfect_crystal_r2SCAN": {"space_group": "P6_3/mmc (194)", "unstrained_cell_to_which_the_indices_refer": {"a_ang": 2.704, "b_ang": 2.704, "c_ang": 4.263, "alpha": 90.0, "beta": 90.0, "gamma": 120.0}, "bulk_modulus_at_fixed_shape_and_sites_GPa": 338}, "structures_r2SCAN": {"about": "The atoms are those nearest the guest, in Å from it, with z along the fault's normal.", "cell_ang": [[5.409, -8.525, 0.0], [5.409, 8.525, 0.0], [0.27, 0.0, 21.272]], "at_a_height_of_-0.83_ang": ["Ga 0.000 0.000 0.000", "Ru 0.275 0.000 2.531", "Ru 1.328 2.164 -0.891", "Ru 1.328 -2.164 -0.891", "Ru -1.334 2.169 -0.896", "Ru -1.334 -2.169 -0.896", "Ru 2.708 0.000 0.031", "Ru -2.728 0.000 0.022", "Ru -1.353 0.000 -2.385", "Ru 1.350 0.000 -2.401", "Ru -1.102 2.164 1.651", "Ru -1.102 -2.164 1.651", "Ru 1.643 2.167 1.674", "Ru 1.643 -2.167 1.674", "Ru -2.431 0.000 2.569", "Ru -0.002 2.128 -3.165", "Ru -0.002 -2.128 -3.165", "Ru 2.976 0.000 2.570", "Ru 0.001 4.280 0.013", "Ru 0.001 -4.280 0.013", "Ru 0.270 2.139 4.018", "Ru 0.270 -2.139 4.018", "Ru -3.792 -2.118 1.673", "Ru -3.792 2.118 1.673", "Ru -4.054 -2.134 -0.883", "Ru -4.054 2.134 -0.883", "Ru 2.703 2.130 -3.155", "Ru 2.703 -2.130 -3.155", "Ru -2.706 -2.130 -3.156", "Ru -2.706 2.130 -3.156"], "at_the_reference": ["Ga 0.000 0.000 0.000", "Ru 1.354 -2.158 0.786", "Ru 1.354 2.158 0.786", "Ru -1.354 -2.158 0.786", "Ru -1.354 2.158 0.786", "Ru 0.000 -2.165 -1.561", "Ru 0.000 2.165 -1.561", "Ru -1.372 0.000 -2.355", "Ru 1.371 0.000 -2.356", "Ru 2.732 0.000 -0.002", "Ru 1.357 0.000 2.373", "Ru -2.733 0.000 -0.001", "Ru -1.358 0.000 2.373", "Ru 2.704 -2.138 -1.557", "Ru 2.704 2.138 -1.557", "Ru -2.705 -2.138 -1.557", "Ru -2.705 2.138 -1.557", "Ru 0.000 -2.130 3.129", "Ru 0.000 2.130 3.129", "Ru 0.000 4.251 0.009", "Ru 0.000 -4.251 0.009", "Ru -1.352 -2.136 -3.895", "Ru -1.352 2.136 -3.895", "Ru 1.351 -2.136 -3.895", "Ru 1.351 2.136 -3.895", "Ru 4.059 -2.136 0.783", "Ru 4.059 2.136 0.783", "Ru 2.705 -2.133 3.134", "Ru 2.705 2.133 3.134", "Ru -2.706 -2.133 3.134"]}, "run_times": ["r²SCAN relaxation of the perfect crystal, in the DFT code (2 atoms): 19 s on 8 vCPUs (AMD EPYC).", "r²SCAN single points of the perfect crystal, in the DFT code (18 atoms): 277 s on 8 vCPUs (AMD EPYC).", "r²SCAN relaxations and single points along a slip, in the DFT code (18 atoms): 1,127 s on 16 vCPUs (AMD EPYC).", "a search of a guest's sites and forms on the learned potential PET-MAD (144 atoms): 48 s on 16 vCPUs (AMD EPYC).", "r²SCAN runs of the wide cell without a guest, in the DFT code, 2 runs (144 atoms): 178 to 1,258 s each on 16 vCPUs (AMD EPYC, Intel Xeon).", "r²SCAN relaxation and single point of a guest at one site, in the DFT code, 5 runs (144 atoms): 2,653 to 4,027 s each on 16 vCPUs (AMD EPYC, Intel Xeon).", "PBEsol search for the perfect crystal's volume, in the DFT code (2 atoms): 7 s on 8 vCPUs (AMD EPYC).", "PBEsol single points on r²SCAN's structures, in the DFT code, 3 runs (144 atoms): 587 to 764 s each on 16 vCPUs (Intel Xeon).", "RPBE search for the perfect crystal's volume, in the DFT code (2 atoms): 9 s on 8 vCPUs (AMD EPYC).", "RPBE single points on r²SCAN's structures, in the DFT code, 3 runs (144 atoms): 833 to 972 s each on 16 vCPUs (AMD EPYC, Intel Xeon)."]}